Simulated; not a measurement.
{"material": "Pmn2₁ AgCu₂PS₄(010) on P-3m1 SbTe(0001)", "family": "junctions of semiconductors and insulators", "design": {"substrate": "SbTe", "film": "AgCu2PS4", "fit": 1}, "method": "Our DFT code. r²SCAN+rVV10 with PAW at 480 eV and a dipole correction, on two stoichiometric slabs that meet at one interface, in vacuum. A metal's slab is about 12 Å thick, and another's about 18 to 22 Å, or less in the densest crystals. The learned potential PET-MAD, with D3, thins the strained film, relaxes each slab's far face, and searches the placings of a few stored endings. It moves a magnetic metal, and some other magnets, only as a whole, and those thin as a usual metal does. For up to three pairs of endings, DFT then relaxes up to 6 Å on each side of the interface, with the rest of the film rigid, and the same atoms of each slab alone. The values are those of the pair with the highest work of separation less the cost of its two cuts, which is the potential's less what the bare slabs gain in DFT. Band edges are the unstrained bulk crystals' in HSE06, plus spin–orbit shifts from r²SCAN in VASP where an element is as heavy as Cu (in a magnet, only with Se, Br, Te or I). They are lined up by the atoms' potentials in each slab's middle, and followed to the interface along any field there. Where a metal's carriers enter r²SCAN's own bands, they are read just behind the relaxed atoms. The crystals were relaxed once beforehand in VASP's r²SCAN+rVV10, and PET-MAD ranked their faces.", "check_against_measurements": {"summary": "The valence offsets were compared with published measurements on 103 pairs, whatever face was measured, and the conduction offsets on 40, many of them derived from measured gaps. They were 0.91 and 0.93 eV off (root mean square). Half of the valence offsets were within 0.38 eV, but 19 missed by over 1 eV, and the worst by 3.9 eV. Sorted afterwards, those with a face that is said to be made neutral by a partly filled plane, or with a warning of a field, did no better than predicting no change, and those with a gap of over 6 eV were about 1.2 eV off. The work and the dipole are unchecked. About a fifth of the library was added after this comparison: most of its magnets, ordered alloys and semimetals, every crystal of over 24 atoms, and those with Pr, Nd or a noble gas.", "properties": {"valence offset": {"bar": "missed, with a mean error in a change of 0.92 eV, against a bar of 0.35 and 1.76 for predicting no change", "least_change_taken_as_resolved": "0.95 eV"}, "conduction offset": {"bar": "missed, with a mean error in a change of 0.70 eV, against a bar of 0.35 and 1.42 for predicting no change", "least_change_taken_as_resolved": "0.95 eV"}}}, "no_result": "The band edges of bulk SbTe couldn't be calculated, so no DFT was run on the interface. The electrons did not reach self-consistency.", "run_times": ["structure search with the learned potential PET-MAD and D3 (168 atoms): 262 s on 16 vCPUs (AMD EPYC).", "r²SCAN+rVV10 potentials and edges of a bulk crystal in our DFT code, 2 runs (12 to 16 atoms): 6 to 9 s each on 16 vCPUs (AMD EPYC).", "HSE06 band edges of a bulk crystal in our DFT code, 2 runs (12 to 16 atoms): 15 to 38 s each on 16 vCPUs (AMD EPYC)."]}